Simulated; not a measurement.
{"material": "Fm-3m RbH(100) on P-4m2 CdZnTe₂(001) [zincblende (100)]", "family": "junctions of semiconductors and insulators", "design": {"substrate": "CdZnTe2", "film": "RbH", "fit": 1}, "method": "One abrupt interface between two stoichiometric slabs in vacuum, at 0 K, with the film strained to the substrate. Indices are on the axes of each space group's standard setting. Each crystal was relaxed beforehand in r²SCAN+rVV10 in VASP. The learned potential PET-MAD ranked its faces and endings, and with D3 chose the arrangement, and but for magnetic metals and some other magnets set the film's thinning and inner displacements and each slab's far face, which DFT holds as they are. r²SCAN+rVV10 in our DFT code (PAW, 480 eV, dipole correction) relaxed up to 6 Å on each side of the interface, and the same atoms of each slab alone, for up to three pairs of endings. The values are those of the pair with the highest work of separation less the cost of its two cuts, which is the potential's less what the bare slabs gain in DFT. Band edges are those of the unstrained bulk crystals in HSE06, plus any spin–orbit shift from r²SCAN in VASP, lined up by the atoms' potentials in each slab's middle, and followed to the interface along any field there.", "check_against_measurements": {"summary": "The valence offsets were compared with published measurements on 103 pairs, whatever face was measured, and the conduction offsets on 40, many of them derived from measured gaps. They were 0.91 and 0.93 eV off (root mean square). Half of the valence offsets were within 0.38 eV, but 19 missed by over 1 eV, and the worst by 3.9 eV. Sorted afterwards, those with a face that is said to be made neutral by a partly filled plane, or with a warning of a field, did no better than predicting no change, and those with a gap of over 6 eV were about 1.2 eV off. The work and the dipole are unchecked. About a fifth of the library was added after this comparison: most of its magnets, ordered alloys and semimetals, every crystal of over 24 atoms, and those with Pr, Nd or a noble gas.", "properties": {"valence offset": {"bar": "missed, with a mean error in a change of 0.92 eV, against a bar of 0.35 and 1.76 for predicting no change", "least_change_taken_as_resolved": "0.95 eV"}, "conduction offset": {"bar": "missed, with a mean error in a change of 0.70 eV, against a bar of 0.35 and 1.42 for predicting no change", "least_change_taken_as_resolved": "0.95 eV"}}}, "warnings": ["Under this face, CdZnTe₂'s ordered cell has planes with unlike shares of Cd and Zn, where a random alloy's are alike. So its bare levels and the values belong to this ordering and ending, and needn't be the alloy's.", "CdZnTe₂ is a small ordered cell, which stands for a crystal whose mixed atoms are usually disordered. Its gap and band edges may differ from a random one's by a few tenths of an eV.", "Nothing tests how far the two crystals would react in time, or whether this interface could be grown. Other faces, endings or oxygen contents can give very different values."], "caution": "Some of these results are doubtful; see the notes after them.", "substrate": {"formula": "CdZnTe2", "space_group": "P-4m2", "lattice_lengths_A": [4.431, 4.431, 6.381], "face": "(001)", "cells_in_the_ending": 2, "outer_planes_before_relaxing": "Zn, Te₂ at 1.5 Å", "on_the_relaxed_bare_face": "each element's outermost atom lies at a depth of 0.0 Å for Te, 0.0 Å for Zn and 1.8 Å for Cd", "hse06_gap_eV": 1.53, "r2scan_rvv10_gap_without_spin_orbit_coupling_eV": 1.36, "spin_orbit_coupling_included": true, "bare_ionisation_energy_eV": 5.2, "bare_electron_affinity_eV": 3.67}, "film": {"formula": "RbH", "space_group": "Fm-3m", "lattice_lengths_A": [5.961, 5.961, 5.961], "face": "(100)", "cells_in_the_ending": 1, "outer_planes_before_relaxing": "RbH, RbH at 3.0 Å", "on_the_relaxed_bare_face": "each element's outermost atom lies at a depth of 0.0 Å for Rb and 0.1 Å for H", "note": "The lattice lengths are the unstrained crystal's, and the bare levels the strained film's.", "hse06_gap_eV": 3.9, "r2scan_rvv10_gap_without_spin_orbit_coupling_eV": 3.24, "spin_orbit_coupling_included": true, "bare_ionisation_energy_eV": 3.95, "bare_electron_affinity_eV": 0.05}, "fit": "9 cells of RbH(100) on 8 of CdZnTe₂(001), with [01-1] along [110], in 157.0 Å² and 254 atoms; the film is strained by −0.9% and −0.9% in the plane and +0.4% along its normal", "values": {"valence_offset_eV": -1.03, "conduction_offset_eV": 1.34, "work_of_separation_J_per_m2": 0.56, "shortest_distance_across_A": 1.61, "interface_dipole_eV": -2.28, "alignment": "straddling (type I), with the lower conduction edge in CdZnTe₂ and the higher valence edge in CdZnTe₂"}, "standard_errors": {}, "definitions": {"valence_offset_eV": "The film's valence edge less the substrate's.", "conduction_offset_eV": "The film's conduction edge less the substrate's.", "work_of_separation_J_per_m2": "The energy to part the interface into two relaxed slabs, with the film still strained.", "shortest_distance_across_A": "The shortest distance between an atom of the substrate and one of the film.", "interface_dipole_eV": "How far joining raises the film's levels against the substrate's, from where a common vacuum level puts them."}, "search": ["the learned potential PET-MAD, with D3's dispersion, relaxed 32 placings, and has a work of separation of 0.62 J/m² for this one", "CdZnTe₂(001) is made neutral by a partly filled outer plane, and ends, before relaxing and in 2 cells of its face, in Zn, Te₂ at 1.5 Å", "RbH ends, before relaxing and in one cell of its face, in RbH, RbH at 3.0 Å", "CdZnTe₂'s indices are on its ordered cell's axes, and its (001) is the (100) face of its parent zincblende"], "other_endings": [], "bonding": "shortest distance across 1.61 Å (H–Zn, the film's atom first); contacts within 1.17 times their covalent radii and 0.7 Å of both atoms' shortest: H–Zn 1.9 per nm² at 1.61–1.63 Å, Rb–Te 8.9 per nm² at 3.57–4.09 Å, Rb–Zn 0.6 per nm² at 3.81 Å", "structure": {"cell_A": [[8.861, 8.861, 0.0], [-8.861, 8.861, 0.0], [0.0, 0.0, 57.6]], "symbols": "Zn Te Te Cd Cd Te Te Zn Zn Te Te Cd Cd Te Te Zn Zn Te Te Cd Cd Te Te Zn Zn Te Te Cd Cd Te Te Zn Zn Te Te Cd Cd Te Te Zn Zn Te Te Cd Cd Te Te Zn Zn Te Te Cd Cd Te Te Zn Zn Te Te Cd Cd Te Te Zn Zn Te Te Cd Cd Te Te Zn Zn Te Te Cd Cd Te Te Zn Zn Te Te Cd Cd Te Te Zn Zn Te Te Cd Cd Te Te Zn Zn Te Te Cd Cd Te Te Zn Zn Te Te Cd Cd Te Te Zn Zn Te Te Cd Cd Te Te Zn Zn Te Te Cd Cd Te Te Zn Rb H Rb H Rb H Rb H Rb H Rb H Rb H Rb H Rb H Rb H Rb H Rb H Rb H Rb H Rb H Rb H Rb H Rb H Rb H Rb H Rb H Rb H Rb H Rb H Rb H Rb H Rb H Rb H Rb H Rb H Rb H Rb H Rb H Rb H Rb H Rb H Rb H Rb H Rb H Rb H Rb H Rb H Rb H Rb H Rb H Rb H Rb H Rb H Rb H Rb H Rb H Rb H Rb H Rb H Rb H Rb H Rb H Rb H Rb H Rb H Rb H Rb H Rb H", "substrate_atoms": 128, "positions_from_the_learned_potential_A": [[2.22, 2.22, 6.79], [2.22, 4.67, 6.79], [-2.21, 4.21, 6.79], [-8.85, 8.86, 8.57], [0.01, 4.43, 8.57], [-0.01, 6.64, 10.32], [0.01, 2.21, 10.32], [2.22, 2.22, 11.77], [2.22, 6.65, 11.77], [2.22, 4.43, 13.23], [-2.22, 4.43, 13.23], [0.0, 0.0, 14.96], [0.0, 4.43, 14.96], [0.0, 6.65, 16.68], [0.0, 2.22, 16.68], [2.22, 2.22, 18.15], [2.22, 6.65, 18.15], [2.22, 4.43, 19.61], [-2.22, 4.43, 19.61], [0.0, 0.0, 21.34], [0.0, 4.43, 21.34], [0.0, 6.65, 23.06], [0.0, 2.22, 23.06], [2.22, 2.22, 24.53], [2.22, 6.65, 24.53], [2.29, 4.43, 25.98], [-2.19, 4.42, 26.02], [0.09, 17.62, 27.67], [0.1, 4.51, 27.68], [-0.16, 6.68, 29.41], [0.29, 2.2, 29.44], [2.09, 7.47, 30.34], [-2.21, 6.65, 6.79], [-2.21, 9.1, 6.79], [-6.64, 8.64, 6.79], [-4.42, 4.43, 8.57], [-4.42, 8.86, 8.57], [-4.44, 11.08, 10.32], [-4.42, 6.64, 10.32], [-2.22, 6.65, 11.77], [-2.22, 11.08, 11.77], [-2.22, 8.86, 13.23], [-6.65, 8.86, 13.23], [-4.43, 4.43, 14.96], [-4.43, 8.86, 14.96], [-4.43, 11.08, 16.68], [-4.43, 6.65, 16.68], [-2.22, 6.65, 18.15], [-2.22, 11.08, 18.15], [-2.22, 8.86, 19.61], [-6.65, 8.86, 19.61], [-4.43, 4.43, 21.34], [-4.43, 8.86, 21.34], [-4.43, 11.08, 23.06], [-4.43, 6.65, 23.06], [-2.22, 6.65, 24.53], [-2.22, 11.08, 24.53], [-2.29, 8.86, 25.99], [-6.58, 8.86, 25.97], [-4.45, 4.5, 27.71], [-4.45, 8.85, 27.83], [-4.49, 11.08, 29.61], [-4.43, 6.6, 29.56], [-2.1, 11.04, 30.56], [6.65, 6.65, 6.79], [6.65, 9.1, 6.79], [2.22, 8.64, 6.79], [-4.42, 13.29, 8.57], [4.44, 8.86, 8.57], [4.42, 11.08, 10.32], [4.44, 6.64, 10.32], [6.65, 6.65, 11.77], [6.65, 11.08, 11.77], [6.65, 8.86, 13.23], [2.22, 8.86, 13.23], [4.43, 4.43, 14.96], [4.43, 8.86, 14.96], [4.43, 11.08, 16.68], [4.43, 6.65, 16.68], [6.65, 6.65, 18.15], [6.65, 11.08, 18.15], [6.65, 8.86, 19.61], [2.22, 8.86, 19.61], [4.43, 4.43, 21.34], [4.43, 8.86, 21.34], [4.43, 11.08, 23.06], [4.43, 6.65, 23.06], [6.65, 6.65, 24.53], [6.65, 11.08, 24.53], [6.66, 8.87, 26.01], [2.21, 8.86, 25.96], [4.42, 4.44, 27.83], [4.41, 8.79, 27.71], [4.29, 11.07, 29.49], [4.42, 6.69, 29.56], [-2.15, 2.2, 29.18], [2.22, 11.08, 6.79], [2.22, 13.53, 6.79], [-2.21, 13.07, 6.79], [0.01, 8.86, 8.57], [0.01, 13.29, 8.57], [-0.01, 15.51, 10.32], [0.01, 11.07, 10.32], [2.22, 11.08, 11.77], [2.22, 15.51, 11.77], [2.22, 13.29, 13.23], [-2.22, 13.29, 13.23], [0.0, 8.86, 14.96], [0.0, 13.29, 14.96], [0.0, 15.51, 16.68], [0.0, 11.08, 16.68], [2.22, 11.08, 18.15], [2.22, 15.51, 18.15], [2.22, 13.29, 19.61], [-2.22, 13.29, 19.61], [0.0, 8.86, 21.34], [0.0, 13.29, 21.34], [0.0, 15.51, 23.06], [0.0, 11.08, 23.06], [2.22, 11.08, 24.53], [2.22, 15.51, 24.53], [2.22, 13.29, 25.96], [-2.28, 13.29, 25.99], [-0.03, 8.86, 27.63], [-0.03, 13.27, 27.64], [-0.16, 15.46, 29.4], [0.16, 11.07, 29.39], [2.1, 14.67, 30.33], [-1.47, 13.99, 50.81], [1.48, 13.98, 50.73], [1.5, 14.0, 47.82], [-1.47, 13.99, 47.84], [-1.47, 13.99, 44.83], [1.49, 13.99, 44.83], [1.49, 13.99, 41.84], [-1.47, 13.99, 41.84], [-1.47, 13.99, 38.85], [1.49, 13.99, 38.85], [1.46, 14.07, 35.82], [-1.45, 13.92, 35.82], [-2.0, 14.23, 32.17], [2.0, 13.9, 31.73], [-7.37, 8.08, 50.81], [-4.43, 8.07, 50.73], [-4.41, 8.09, 47.82], [-7.37, 8.08, 47.84], [-7.37, 8.08, 44.83], [-4.42, 8.08, 44.83], [-4.42, 8.08, 41.84], [-7.37, 8.08, 41.84], [-7.37, 8.08, 38.85], [-4.42, 8.08, 38.85], [-4.45, 8.05, 35.9], [-7.39, 8.06, 36.01], [-7.39, 8.51, 32.21], [-4.64, 8.03, 33.16], [-4.42, 11.03, 50.81], [-1.47, 11.03, 50.73], [-1.46, 11.04, 47.82], [-4.42, 11.04, 47.84], [-4.42, 11.03, 44.83], [-1.47, 11.03, 44.83], [-1.47, 11.03, 41.84], [-4.42, 11.03, 41.84], [-4.42, 11.03, 38.85], [-1.47, 11.03, 38.85], [-1.49, 11.04, 35.86], [-4.38, 11.03, 36.0], [-4.69, 11.03, 33.18], [-1.97, 11.01, 32.18], [1.49, 11.03, 50.81], [4.43, 11.03, 50.73], [4.45, 11.04, 47.82], [1.49, 11.04, 47.84], [1.49, 11.03, 44.83], [4.44, 11.03, 44.83], [4.44, 11.03, 41.84], [1.49, 11.03, 41.84], [1.49, 11.03, 38.85], [4.44, 11.03, 38.85], [4.44, 11.03, 35.98], [1.41, 11.04, 35.54], [1.9, 11.06, 32.45], [4.5, 11.04, 33.27], [-4.42, 5.12, 50.81], [-1.47, 5.12, 50.73], [-1.46, 5.14, 47.82], [-4.42, 5.13, 47.84], [-4.42, 5.13, 44.83], [-1.47, 5.13, 44.83], [-1.47, 5.13, 41.84], [-4.42, 5.13, 41.84], [-4.42, 5.13, 38.85], [-1.47, 5.13, 38.85], [-1.42, 5.12, 35.83], [-4.49, 5.1, 35.87], [-4.2, 5.01, 32.85], [-1.35, 5.14, 33.04], [-1.47, 8.08, 50.81], [1.48, 8.07, 50.73], [1.5, 8.09, 47.82], [-1.47, 8.08, 47.84], [-1.47, 8.08, 44.83], [1.49, 8.08, 44.83], [1.49, 8.08, 41.84], [-1.47, 8.08, 41.84], [-1.47, 8.08, 38.85], [1.49, 8.08, 38.85], [1.47, 7.99, 35.82], [-1.45, 8.14, 35.78], [-1.99, 7.84, 32.22], [2.0, 8.24, 31.75], [4.44, 8.08, 50.81], [7.39, 8.07, 50.73], [7.41, 8.09, 47.82], [4.44, 8.08, 47.84], [4.44, 8.08, 44.83], [7.4, 8.08, 44.83], [7.4, 8.08, 41.84], [4.44, 8.08, 41.84], [4.44, 8.08, 38.85], [7.4, 8.08, 38.85], [7.43, 8.07, 35.84], [4.37, 8.11, 35.87], [4.66, 8.22, 32.87], [7.5, 8.04, 33.05], [-1.47, 2.17, 50.81], [1.48, 2.17, 50.73], [1.5, 2.18, 47.82], [-1.47, 2.17, 47.84], [-1.47, 2.17, 44.83], [1.49, 2.17, 44.83], [1.49, 2.17, 41.84], [-1.47, 2.17, 41.84], [-1.47, 2.17, 38.85], [1.49, 2.17, 38.85], [1.43, 2.18, 35.97], [-1.52, 2.16, 35.93], [-1.49, 2.17, 32.87], [1.37, 2.18, 33.21], [1.49, 5.12, 50.81], [4.43, 5.12, 50.73], [4.45, 5.14, 47.82], [1.49, 5.13, 47.84], [1.49, 5.13, 44.83], [4.44, 5.13, 44.83], [4.44, 5.13, 41.84], [1.49, 5.13, 41.84], [1.49, 5.13, 38.85], [4.44, 5.13, 38.85], [4.41, 5.15, 35.9], [1.48, 5.15, 36.03], [1.51, 4.68, 32.13], [4.23, 5.16, 33.15]], "relaxed_positions_A": [[2.22, 2.22, 6.79], [2.22, 4.67, 6.79], [-2.21, 4.21, 6.79], [-8.85, 8.86, 8.57], [0.01, 4.43, 8.57], [-0.01, 6.64, 10.32], [0.01, 2.21, 10.32], [2.22, 2.22, 11.77], [2.22, 6.65, 11.77], [2.22, 4.43, 13.23], [-2.22, 4.43, 13.23], [0.0, 0.0, 14.96], [0.0, 4.43, 14.96], [0.0, 6.65, 16.68], [0.0, 2.22, 16.68], [2.22, 2.22, 18.15], [2.22, 6.65, 18.15], [2.22, 4.43, 19.61], [-2.22, 4.43, 19.61], [0.0, 0.0, 21.34], [0.0, 4.43, 21.34], [0.0, 6.65, 23.06], [0.0, 2.22, 23.06], [2.22, 2.22, 24.53], [2.22, 6.65, 24.53], [2.28, 4.43, 25.98], [-2.2, 4.42, 26.01], [0.09, 17.64, 27.67], [0.09, 4.5, 27.68], [-0.19, 6.66, 29.41], [0.28, 2.2, 29.43], [2.08, 7.45, 30.32], [-2.21, 6.65, 6.79], [-2.21, 9.1, 6.79], [-6.64, 8.64, 6.79], [-4.42, 4.43, 8.57], [-4.42, 8.86, 8.57], [-4.44, 11.08, 10.32], [-4.42, 6.64, 10.32], [-2.22, 6.65, 11.77], [-2.22, 11.08, 11.77], [-2.22, 8.86, 13.23], [-6.65, 8.86, 13.23], [-4.43, 4.43, 14.96], [-4.43, 8.86, 14.96], [-4.43, 11.08, 16.68], [-4.43, 6.65, 16.68], [-2.22, 6.65, 18.15], [-2.22, 11.08, 18.15], [-2.22, 8.86, 19.61], [-6.65, 8.86, 19.61], [-4.43, 4.43, 21.34], [-4.43, 8.86, 21.34], [-4.43, 11.08, 23.06], [-4.43, 6.65, 23.06], [-2.22, 6.65, 24.53], [-2.22, 11.08, 24.53], [-2.28, 8.86, 25.99], [-6.58, 8.86, 25.97], [-4.46, 4.5, 27.7], [-4.44, 8.84, 27.83], [-4.47, 11.08, 29.56], [-4.43, 6.6, 29.55], [-2.08, 11.04, 30.53], [6.65, 6.65, 6.79], [6.65, 9.1, 6.79], [2.22, 8.64, 6.79], [-4.42, 13.29, 8.57], [4.44, 8.86, 8.57], [4.42, 11.08, 10.32], [4.44, 6.64, 10.32], [6.65, 6.65, 11.77], [6.65, 11.08, 11.77], [6.65, 8.86, 13.23], [2.22, 8.86, 13.23], [4.43, 4.43, 14.96], [4.43, 8.86, 14.96], [4.43, 11.08, 16.68], [4.43, 6.65, 16.68], [6.65, 6.65, 18.15], [6.65, 11.08, 18.15], [6.65, 8.86, 19.61], [2.22, 8.86, 19.61], [4.43, 4.43, 21.34], [4.43, 8.86, 21.34], [4.43, 11.08, 23.06], [4.43, 6.65, 23.06], [6.65, 6.65, 24.53], [6.65, 11.08, 24.53], [6.66, 8.87, 26.01], [2.21, 8.86, 25.96], [4.42, 4.44, 27.83], [4.4, 8.79, 27.7], [4.26, 11.08, 29.46], [4.42, 6.69, 29.54], [-2.16, 2.21, 29.21], [2.22, 11.08, 6.79], [2.22, 13.53, 6.79], [-2.21, 13.07, 6.79], [0.01, 8.86, 8.57], [0.01, 13.29, 8.57], [-0.01, 15.51, 10.32], [0.01, 11.07, 10.32], [2.22, 11.08, 11.77], [2.22, 15.51, 11.77], [2.22, 13.29, 13.23], [-2.22, 13.29, 13.23], [0.0, 8.86, 14.96], [0.0, 13.29, 14.96], [0.0, 15.51, 16.68], [0.0, 11.08, 16.68], [2.22, 11.08, 18.15], [2.22, 15.51, 18.15], [2.22, 13.29, 19.61], [-2.22, 13.29, 19.61], [0.0, 8.86, 21.34], [0.0, 13.29, 21.34], [0.0, 15.51, 23.06], [0.0, 11.08, 23.06], [2.22, 11.08, 24.53], [2.22, 15.51, 24.53], [2.21, 13.29, 25.96], [-2.28, 13.29, 25.98], [-0.05, 8.85, 27.65], [-0.04, 13.29, 27.65], [-0.18, 15.48, 29.41], [0.19, 11.07, 29.36], [2.09, 14.68, 30.31], [-1.48, 13.99, 50.83], [1.47, 13.98, 50.76], [1.48, 14.0, 47.85], [-1.48, 13.99, 47.86], [-1.48, 13.99, 44.86], [1.47, 13.99, 44.86], [1.47, 13.99, 41.87], [-1.48, 13.99, 41.87], [-1.48, 13.99, 38.88], [1.47, 13.99, 38.88], [1.47, 14.05, 35.88], [-1.44, 13.92, 35.69], [-1.93, 14.22, 32.31], [2.0, 13.89, 31.7], [-7.39, 8.08, 50.83], [-4.44, 8.07, 50.76], [-4.42, 8.09, 47.85], [-7.39, 8.08, 47.86], [-7.39, 8.08, 44.86], [-4.43, 8.08, 44.86], [-4.43, 8.08, 41.87], [-7.39, 8.08, 41.87], [-7.39, 8.08, 38.88], [-4.43, 8.08, 38.88], [-4.46, 8.05, 35.93], [-7.39, 8.05, 35.92], [-7.4, 8.45, 32.35], [-4.61, 8.04, 33.12], [-4.44, 11.03, 50.83], [-1.49, 11.03, 50.76], [-1.47, 11.04, 47.85], [-4.44, 11.04, 47.86], [-4.43, 11.03, 44.86], [-1.48, 11.03, 44.86], [-1.48, 11.03, 41.87], [-4.43, 11.03, 41.87], [-4.43, 11.03, 38.88], [-1.48, 11.03, 38.88], [-1.49, 11.03, 35.9], [-4.38, 11.03, 35.98], [-4.69, 11.02, 33.18], [-1.96, 11.01, 32.15], [1.47, 11.03, 50.83], [4.42, 11.03, 50.76], [4.44, 11.04, 47.85], [1.47, 11.04, 47.86], [1.47, 11.03, 44.86], [4.43, 11.03, 44.86], [4.43, 11.03, 41.87], [1.47, 11.03, 41.87], [1.47, 11.03, 38.88], [4.43, 11.03, 38.88], [4.43, 11.04, 35.99], [1.41, 11.04, 35.52], [1.86, 11.06, 32.51], [4.5, 11.04, 33.24], [-4.44, 5.12, 50.83], [-1.49, 5.12, 50.76], [-1.47, 5.14, 47.85], [-4.44, 5.13, 47.86], [-4.43, 5.13, 44.86], [-1.48, 5.13, 44.86], [-1.48, 5.13, 41.87], [-4.43, 5.13, 41.87], [-4.43, 5.13, 38.88], [-1.48, 5.13, 38.88], [-1.43, 5.13, 35.87], [-4.48, 5.11, 35.85], [-4.19, 5.01, 32.86], [-1.36, 5.13, 33.03], [-1.48, 8.08, 50.83], [1.47, 8.07, 50.76], [1.48, 8.09, 47.85], [-1.48, 8.08, 47.86], [-1.48, 8.08, 44.86], [1.47, 8.08, 44.86], [1.47, 8.08, 41.87], [-1.48, 8.08, 41.87], [-1.48, 8.08, 38.88], [1.47, 8.08, 38.88], [1.47, 8.02, 35.87], [-1.44, 8.15, 35.67], [-1.91, 7.85, 32.36], [1.99, 8.24, 31.72], [4.42, 8.08, 50.83], [7.37, 8.07, 50.76], [7.39, 8.09, 47.85], [4.43, 8.08, 47.86], [4.43, 8.08, 44.86], [7.38, 8.08, 44.86], [7.38, 8.08, 41.87], [4.43, 8.08, 41.87], [4.43, 8.08, 38.88], [7.38, 8.08, 38.88], [7.42, 8.06, 35.87], [4.38, 8.1, 35.85], [4.66, 8.21, 32.88], [7.49, 8.07, 33.04], [-1.48, 2.17, 50.83], [1.47, 2.17, 50.76], [1.48, 2.18, 47.85], [-1.48, 2.17, 47.86], [-1.48, 2.17, 44.86], [1.47, 2.17, 44.86], [1.47, 2.17, 41.87], [-1.48, 2.17, 41.87], [-1.48, 2.17, 38.88], [1.47, 2.17, 38.88], [1.43, 2.18, 35.98], [-1.5, 2.17, 35.92], [-1.47, 2.17, 32.95], [1.39, 2.18, 33.2], [1.47, 5.12, 50.83], [4.42, 5.12, 50.76], [4.44, 5.14, 47.85], [1.47, 5.13, 47.86], [1.47, 5.13, 44.86], [4.43, 5.13, 44.86], [4.43, 5.13, 41.87], [1.47, 5.13, 41.87], [1.47, 5.13, 38.88], [4.43, 5.13, 38.88], [4.4, 5.15, 35.92], [1.47, 5.16, 35.94], [1.48, 4.73, 32.28], [4.25, 5.15, 33.11]], "largest_force_eV_per_A": 0.068}, "notes_on_the_results": {"known_limit": "Our DFT code often warns that a k-mesh, which is shifted off Γ, lacks the crystal's symmetry. For 107 bulk crystals with that warning, the HSE06 gaps were within 0.1 eV of VASP's. Its effect on the slabs is untested. ", "warnings": ["CdZnTe₂'s bare levels, and so the dipole, are those of its partly filled plane, and may be far from a real surface's. So may the line-up, where the crystals hardly bond.", "The joined cell has rearranged, moving an atom of Zn in CdZnTe₂ by 1.7 Å and an atom of H in RbH by 1.3 Å, and another search could end elsewhere.", "Alone, the slab of CdZnTe₂ has rearranged, moving an atom of Zn by 1.4 Å. Its bare levels are that slab's, and the work is measured against it."]}, "run_times": ["structure search with the learned potential PET-MAD and D3 (254 atoms): 531 s on 16 vCPUs (AMD EPYC).", "r²SCAN+rVV10 potentials and edges of a bulk crystal in our DFT code, 2 runs (2 to 4 atoms): 5 s each on 16 vCPUs (AMD EPYC).", "HSE06 band edges of a bulk crystal in our DFT code, 2 runs (2 to 4 atoms): 5 to 8 s each on 16 vCPUs (AMD EPYC).", "r²SCAN+rVV10 relaxation of a slab in our DFT code, 3 runs (126 to 254 atoms): 59 to 945 s each on 16 vCPUs (Intel Xeon).", "r²SCAN+rVV10 single point of a slab in our DFT code, 3 runs (126 to 254 atoms): 38 to 360 s each on 16 vCPUs (AMD EPYC)."]}